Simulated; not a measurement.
{"material": "P312 SrGeTeO₆(0001) on P6₃/mmc BaAgSb(10-10)", "family": "junctions of semiconductors and insulators", "design": {"substrate": "BaAgSb", "film": "SrGeTeO6", "fit": 1}, "method": "One abrupt interface between two stoichiometric slabs in vacuum, at 0 K, with the film strained to the substrate. Each crystal was relaxed beforehand in r²SCAN+rVV10 in VASP. The learned potential PET-MAD ranked its faces and endings, and with D3 chose the arrangement, and but for a ferromagnet set the film's thinning and inner displacements and each slab's far face, which DFT holds as they are. r²SCAN+rVV10 in our DFT code (PAW, 480 eV, dipole correction) relaxed up to 6 Å on each side of the interface, and the same atoms of each slab alone, for up to three pairs of endings. The values are those of the pair with the highest work of separation less what its two cuts cost in the potential. Band edges are those of the unstrained bulk crystals in HSE06, plus any spin–orbit shift from r²SCAN in VASP, lined up by the atoms' potentials in each slab's middle, and followed to the interface along any field there.", "check_against_measurements": {"summary": "The valence offsets were compared with published measurements on 103 pairs, whatever face was measured, and the conduction offsets on 40, many of them derived from measured gaps. They were 0.91 and 0.93 eV off (root mean square). Half of the valence offsets were within 0.38 eV, but 19 missed by over 1 eV, and the worst by 3.9 eV. Sorted afterwards, those with a face that is said to be made neutral by a partly filled plane, or with a warning of a field, did no better than predicting no change, and those with a gap of over 6 eV were about 1.2 eV off. The work and the dipole are unchecked. About a fifth of the library was added after this comparison: most of its magnets, ordered alloys and semimetals, every crystal of over 24 atoms, and those with Pr, Nd or a noble gas.", "properties": {"valence offset": {"bar": "missed, with a mean error in a change of 0.92 eV, against a bar of 0.35 and 1.76 for predicting no change", "least_change_taken_as_resolved": "0.95 eV"}, "conduction offset": {"bar": "missed, with a mean error in a change of 0.70 eV, against a bar of 0.35 and 1.42 for predicting no change", "least_change_taken_as_resolved": "0.95 eV"}}}, "warnings": ["SrGeTeO₆'s bare levels, and so the dipole, are those of its partly filled plane, and may be far from a real surface's.", "Nothing tests whether the two crystals would react, or whether this interface could be grown. Other faces, endings or oxygen contents can give very different values."], "caution": "Some of these results are doubtful; see the notes after them.", "substrate": {"formula": "BaAgSb", "space_group": "P6_3/mmc", "lattice_lengths_A": [4.844, 4.844, 9.208], "face": "(10-10)", "cells_in_the_ending": 1, "outer_planes_before_relaxing": "Ag, Sb at 1.4 Å, Ba₂ at 2.8 Å", "hse06_gap_eV": 0.35, "spin_orbit_coupling_included": true, "bare_ionisation_energy_eV": 3.44, "bare_electron_affinity_eV": 3.08}, "film": {"formula": "SrGeTeO6", "space_group": "P312", "lattice_lengths_A": [5.067, 5.067, 5.397], "face": "(0001)", "cells_in_the_ending": 2, "outer_planes_before_relaxing": "Sr, O₆ at 1.6 Å, Ge₂Te₂ at 2.7 Å", "hse06_gap_eV": 5.25, "spin_orbit_coupling_included": true, "bare_ionisation_energy_eV": 5.72, "bare_electron_affinity_eV": 0.47}, "fit": "2 cells of SrGeTeO₆(0001) on 1 of BaAgSb(10-10), with [2-1-10] along [1-210], in 44.6 Å² and 108 atoms; the film is strained by +4.9% and −4.4% in the plane and +0.2% along its normal", "values": {"valence_offset_eV": -4.29, "conduction_offset_eV": 0.6, "work_of_separation_J_per_m2": 0.61, "shortest_distance_across_A": 2.32, "interface_dipole_eV": -2.01, "alignment": "straddling (type I), with the lower conduction edge in BaAgSb and the higher valence edge in BaAgSb"}, "standard_errors": {}, "definitions": {"valence_offset_eV": "The film's valence edge less the substrate's.", "conduction_offset_eV": "The film's conduction edge less the substrate's.", "work_of_separation_J_per_m2": "The energy to part the interface into two relaxed slabs, with the film still strained.", "shortest_distance_across_A": "The shortest distance between an atom of the substrate and one of the film.", "interface_dipole_eV": "How far joining raises the film's levels against the substrate's, from where a common vacuum level puts them."}, "search": ["the learned potential PET-MAD, with D3's dispersion, relaxed 32 placings, and has a work of separation of 0.76 J/m² for this one", "BaAgSb ends, before relaxing and in one cell of its face, in Ag, Sb at 1.4 Å, Ba₂ at 2.8 Å", "SrGeTeO₆(0001) is made neutral by a partly filled outer plane, and ends, before relaxing and in 2 cells of its face, in Sr, O₆ at 1.6 Å, Ge₂Te₂ at 2.7 Å"], "other_endings": [], "bonding": "shortest distance across 2.32 Å (O–Ag, the film's atom first); contacts within 1.17 times their covalent radii and 0.7 Å of both atoms' shortest: O–Ag 2.2 per nm² at 2.32 Å, Sr–Sb 2.2 per nm² at 3.74 Å, Sr–Ba 4.5 per nm² at 4.25–4.42 Å", "structure": {"cell_A": [[4.844, 0.0, 0.0], [0.0, 9.208, 0.0], [0.0, 0.0, 60.48]], "symbols": "Ag Sb Ba Ba Ag Sb Ag Sb Ba Ba Ag Sb Ag Sb Ba Ba Ag Sb Ag Sb Ba Ba Ag Sb Ag Sb Ba Ba Ag Sb Ag Sb Ba Ba Sb Ag Sr O O O O O O Ge Te Ge Te O O O O O O Sr Sr O O O O O O Ge Te Ge Te O O O O O O Sr Sr O O O O O O Ge Te Ge Te O O O O O O Sr Sr O O O O O O Ge Te Ge Te O O O O O O Sr", "substrate_atoms": 36, "positions_from_the_learned_potential_A": [[2.42, 6.9, 6.61], [0.0, 6.9, 7.67], [2.43, 9.2, 9.16], [2.42, 4.61, 9.16], [0.0, 6.91, 10.47], [0.0, 2.3, 10.41], [2.43, 2.3, 11.89], [2.42, 6.91, 11.87], [0.0, 0.0, 13.28], [0.0, 4.6, 13.28], [2.42, 6.91, 14.67], [2.42, 2.3, 14.67], [0.0, 2.3, 16.07], [0.0, 6.91, 16.07], [2.42, 0.0, 17.47], [2.42, 4.6, 17.47], [4.84, 6.91, 18.87], [4.84, 2.3, 18.87], [2.42, 2.3, 20.27], [2.42, 6.91, 20.27], [0.0, 0.0, 21.67], [0.0, 4.6, 21.67], [2.42, 6.91, 23.06], [2.42, 2.3, 23.06], [0.0, 2.3, 24.46], [0.0, 6.91, 24.46], [2.42, 0.0, 25.86], [2.42, 4.6, 25.86], [0.0, 7.06, 27.32], [4.84, 2.24, 27.18], [2.42, 2.24, 28.56], [2.42, 7.07, 28.85], [4.82, 0.18, 30.24], [0.01, 4.56, 29.7], [2.48, 2.71, 31.25], [0.13, 2.45, 32.61], [0.5, 1.51, 53.87], [1.0, 6.12, 52.69], [1.26, 8.92, 52.69], [3.74, 7.9, 52.71], [3.3, 1.47, 52.78], [3.73, 4.2, 52.76], [1.34, 3.25, 52.68], [0.38, 7.53, 51.65], [2.82, 9.15, 51.59], [2.83, 3.02, 51.6], [0.38, 4.63, 51.66], [4.38, 8.93, 50.52], [1.87, 7.83, 50.55], [4.61, 6.1, 50.53], [1.94, 4.33, 50.55], [4.35, 3.23, 50.56], [2.24, 1.5, 50.56], [0.28, 1.51, 48.91], [2.69, 6.1, 48.92], [0.75, 6.09, 47.29], [1.02, 8.96, 47.28], [3.52, 7.84, 47.29], [3.17, 1.48, 47.29], [3.44, 4.35, 47.28], [1.1, 3.23, 47.29], [0.17, 7.57, 46.22], [2.59, 9.18, 46.22], [2.59, 2.97, 46.22], [0.17, 4.58, 46.22], [4.15, 8.9, 45.13], [1.68, 7.83, 45.16], [4.38, 6.1, 45.17], [1.73, 4.3, 45.13], [4.11, 3.23, 45.16], [1.96, 1.49, 45.17], [0.17, 1.5, 43.51], [2.59, 6.11, 43.51], [0.75, 6.09, 41.88], [1.02, 8.96, 41.87], [3.52, 7.84, 41.88], [3.17, 1.48, 41.88], [3.44, 4.35, 41.87], [1.1, 3.23, 41.88], [0.17, 7.57, 40.81], [2.59, 9.18, 40.81], [2.59, 2.97, 40.81], [0.17, 4.58, 40.81], [4.15, 8.9, 39.73], [1.68, 7.83, 39.75], [4.38, 6.1, 39.76], [1.73, 4.3, 39.73], [4.11, 3.23, 39.75], [1.96, 1.49, 39.76], [0.06, 1.46, 38.15], [2.48, 6.13, 38.16], [0.53, 6.14, 36.49], [0.8, 8.91, 36.41], [3.24, 7.8, 36.39], [2.98, 1.44, 36.49], [3.22, 4.31, 36.57], [0.88, 3.24, 36.57], [4.76, 7.6, 35.36], [2.36, 9.19, 35.32], [2.37, 2.92, 35.49], [4.79, 4.57, 35.53], [3.88, 8.85, 34.21], [1.42, 7.81, 34.25], [4.26, 6.04, 34.28], [1.5, 4.3, 34.42], [3.88, 3.25, 34.44], [1.69, 1.54, 34.38], [2.29, 5.98, 33.01]], "relaxed_positions_A": [[2.42, 6.9, 6.61], [0.0, 6.9, 7.67], [2.43, 9.2, 9.16], [2.42, 4.61, 9.16], [0.0, 6.91, 10.47], [0.0, 2.3, 10.41], [2.43, 2.3, 11.89], [2.42, 6.91, 11.87], [0.0, 0.0, 13.28], [0.0, 4.6, 13.28], [2.42, 6.91, 14.67], [2.42, 2.3, 14.67], [0.0, 2.3, 16.07], [0.0, 6.91, 16.07], [2.42, 0.0, 17.47], [2.42, 4.6, 17.47], [4.84, 6.91, 18.87], [4.84, 2.3, 18.87], [2.42, 2.3, 20.27], [2.42, 6.91, 20.27], [0.0, 0.0, 21.67], [0.0, 4.6, 21.67], [2.42, 6.91, 23.06], [2.42, 2.3, 23.06], [0.0, 2.3, 24.46], [0.0, 6.91, 24.46], [2.42, 0.0, 25.86], [2.42, 4.6, 25.86], [-0.0, 7.04, 27.31], [4.84, 2.24, 27.19], [2.42, 2.28, 28.57], [2.42, 7.07, 28.85], [4.84, 0.19, 30.18], [0.0, 4.55, 29.72], [2.45, 2.66, 31.29], [0.06, 2.45, 32.55], [0.51, 1.5, 53.92], [1.01, 6.1, 52.74], [1.27, 8.9, 52.74], [3.75, 7.89, 52.76], [3.31, 1.46, 52.82], [3.74, 4.19, 52.81], [1.35, 3.23, 52.73], [0.38, 7.51, 51.7], [2.83, 9.14, 51.64], [2.84, 3.0, 51.65], [0.39, 4.62, 51.71], [4.39, 8.92, 50.57], [1.88, 7.82, 50.59], [4.62, 6.09, 50.58], [1.95, 4.31, 50.6], [4.36, 3.21, 50.61], [2.24, 1.49, 50.61], [0.29, 1.5, 48.96], [2.69, 6.09, 48.97], [0.75, 6.07, 47.34], [1.02, 8.94, 47.33], [3.53, 7.82, 47.34], [3.18, 1.47, 47.34], [3.45, 4.34, 47.33], [1.11, 3.22, 47.34], [0.18, 7.56, 46.27], [2.6, 9.17, 46.27], [2.6, 2.95, 46.27], [0.18, 4.56, 46.27], [4.16, 8.88, 45.18], [1.69, 7.82, 45.21], [4.39, 6.08, 45.22], [1.74, 4.28, 45.18], [4.11, 3.21, 45.21], [1.97, 1.47, 45.22], [0.18, 1.49, 43.56], [2.6, 6.09, 43.56], [0.75, 6.07, 41.93], [1.02, 8.94, 41.92], [3.53, 7.82, 41.93], [3.18, 1.47, 41.93], [3.45, 4.34, 41.92], [1.11, 3.22, 41.93], [0.18, 7.56, 40.86], [2.6, 9.17, 40.86], [2.6, 2.95, 40.86], [0.18, 4.56, 40.86], [4.16, 8.88, 39.77], [1.69, 7.82, 39.8], [4.39, 6.08, 39.81], [1.74, 4.28, 39.77], [4.11, 3.21, 39.8], [1.97, 1.47, 39.81], [0.08, 1.45, 38.16], [2.48, 6.12, 38.17], [0.51, 6.11, 36.55], [0.82, 8.88, 36.48], [3.25, 7.8, 36.46], [2.98, 1.42, 36.56], [3.25, 4.29, 36.63], [0.89, 3.24, 36.63], [4.77, 7.58, 35.42], [2.36, 9.18, 35.38], [2.38, 2.9, 35.53], [4.8, 4.55, 35.57], [3.88, 8.83, 34.28], [1.43, 7.8, 34.33], [4.26, 6.02, 34.34], [1.51, 4.3, 34.49], [3.89, 3.24, 34.49], [1.7, 1.51, 34.44], [2.28, 5.96, 33.03]], "largest_force_eV_per_A": 0.039}, "notes_on_the_results": {"warnings": ["The slab of SrGeTeO₆ carries a field, by which its levels are put 0.13 eV lower at the interface than in its middle. The values are less sure for that."]}, "run_times": ["structure search with the learned potential PET-MAD and D3 (108 atoms): 359 s on 16 vCPUs (AMD EPYC).", "r²SCAN+rVV10 potentials and edges of a bulk crystal in our DFT code, 2 runs (6 to 9 atoms): 5 to 6 s each on 16 vCPUs (AMD EPYC).", "HSE06 band edges of a bulk crystal in our DFT code, 2 runs (6 to 9 atoms): 10 to 11 s each on 16 vCPUs (AMD EPYC).", "r²SCAN+rVV10 relaxation of a slab in our DFT code, 3 runs (36 to 108 atoms): 46 to 511 s each on 16 vCPUs (AMD EPYC, Intel Xeon).", "r²SCAN+rVV10 single point of a slab in our DFT code, 3 runs (36 to 108 atoms): 24 to 139 s each on 16 vCPUs (AMD EPYC)."]}